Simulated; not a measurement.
{"formula": "Fr2K4Zn2O5", "space_group": "C2/m", "property": "band gap", "method": {"name": "HSE06, without phonons or spin–orbit coupling, but for the values that name the coupling", "program": "dft", "known_error": "In our tests on 31 oxides and halides of Zn, Cd, Ga, In, Ge, Sn or Sb, HSE06's gap was nearly always narrower than the measured one, by 0.55 eV on average."}, "notes": ["HSE06's band edges were sought on its k-mesh, at points where the ground state's bands lie at or near their edges, and where its own levels pointed to a narrower gap. So a place that symmetry doesn't fix is usually taken from those bands, and is only rough.", "The change that spin–orbit coupling makes to the gap is from HSE06 made self-consistent with it.", "Coordinates of k are in the reciprocal axes of the conventional cell.", "The remaining notes are on the crystal's structure and ground state.", "Nearly all the compounds of Fr from which the hull is built are copies of like elements' compounds, so a missing competing phase is likelier than usual."], "structure": {"cell": {"a": 7.025, "b": 11.461, "c": 6.927, "beta": 89.5}, "sites": [["Fr", "4i", 0.3261, 0, 0.2963], ["K", "4g", 0, 0.2315, 0], ["K", "4h", 0, 0.2254, 0.5], ["Zn", "4i", 0.199, 0, 0.806], ["O", "2a", 0, 0, 0], ["O", "8j", 0.2123, 0.3534, 0.2707]], "relaxed_in": "r²SCAN", "starting_structure": "a guess, made by putting other elements into another crystal's structure, with its cell estimated from like compounds, by learned potentials and a fit to DFT's volumes"}, "values": {"band_gap_eV": 2.86, "gap_type": "indirect, but nearly direct", "valence_top_at": "near k = (0.57, 0.06, −0.19)", "conduction_bottom_at": "Γ", "least_direct_gap_eV": 2.88, "least_direct_gap_at": "Γ", "band_gap_with_spin_orbit_eV": 2.86, "least_direct_gap_with_spin_orbit_eV": 2.88}, "ground_state": {"method": "r²SCAN", "program": "dft", "energy_above_hull_meV_per_atom": 0, "band_gap_eV": 1.96, "band_gap_with_spin_orbit_eV": 1.96, "magnetic_order": "none"}, "run_times": {"this_property": ["HSE06 single point with band energies, 2 runs (13 atoms): 9 s (3×3×3 k-mesh, bands at 1 k-point) and 15 s (32 k-points, bands at 3 k-points) on 16 vCPUs (AMD EPYC).", "HSE06+SOC single point with band energies (13 atoms, 3×3×3 k-mesh, bands at 1 k-point): 11 min on 32 vCPUs (Intel Xeon).", "Together these used 6.1 vCPU-hours."]}}